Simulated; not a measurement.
{"material": "P4/nmm CaHBr(001) on Cc Cu₂GeSe₃(010)", "family": "junctions of semiconductors and insulators", "design": {"substrate": "Cu2GeSe3", "film": "CaHBr", "fit": 1}, "method": "One abrupt interface between two stoichiometric slabs in vacuum, at 0 K, with the film strained to the substrate. Indices are on the axes of each space group's standard setting. Each crystal was relaxed beforehand in r²SCAN+rVV10 in VASP. The learned potential PET-MAD ranked its faces and endings, and with D3 chose the arrangement, and but for magnetic metals and some other magnets set the film's thinning and inner displacements and each slab's far face, which DFT holds as they are. r²SCAN+rVV10 in our DFT code (PAW, 480 eV, dipole correction) relaxed up to 6 Å on each side of the interface, and the same atoms of each slab alone, for up to three pairs of endings. The values are those of the pair with the highest work of separation less the cost of its two cuts, which is the potential's less what the bare slabs gain in DFT. Band edges are those of the unstrained bulk crystals in HSE06, plus any spin–orbit shift from r²SCAN in VASP, lined up by the atoms' potentials in each slab's middle, and followed to the interface along any field there.", "check_against_measurements": {"summary": "The valence offsets were compared with published measurements on 103 pairs, whatever face was measured, and the conduction offsets on 40, many of them derived from measured gaps. They were 0.91 and 0.93 eV off (root mean square). Half of the valence offsets were within 0.38 eV, but 19 missed by over 1 eV, and the worst by 3.9 eV. Sorted afterwards, those with a face that is said to be made neutral by a partly filled plane, or with a warning of a field, did no better than predicting no change, and those with a gap of over 6 eV were about 1.2 eV off. The work and the dipole are unchecked. About a fifth of the library was added after this comparison: most of its magnets, ordered alloys and semimetals, every crystal of over 24 atoms, and those with Pr, Nd or a noble gas.", "properties": {"valence offset": {"bar": "missed, with a mean error in a change of 0.92 eV, against a bar of 0.35 and 1.76 for predicting no change", "least_change_taken_as_resolved": "0.95 eV"}, "conduction offset": {"bar": "missed, with a mean error in a change of 0.70 eV, against a bar of 0.35 and 1.42 for predicting no change", "least_change_taken_as_resolved": "0.95 eV"}}}, "known_limit": "Our DFT code often warns that a k-mesh, which is shifted off Γ, lacks the crystal's symmetry. For 107 bulk crystals with that warning, the HSE06 gaps were within 0.1 eV of VASP's. Its effect on the slabs is untested.", "warnings": ["Nothing tests how far the two crystals would react in time, or whether this interface could be grown. Other faces, endings or oxygen contents can give very different values."], "substrate": {"formula": "Cu2GeSe3", "space_group": "Cc", "lattice_lengths_A": [6.754, 11.783, 6.797], "face": "(010)", "cells_in_the_ending": 1, "outer_planes_before_relaxing": "CuGeSe₂, Cu₂Se₂ at 1.9 Å", "on_the_relaxed_bare_face": "each element's outermost atom lies at a depth of 0.0 Å for Se, 0.8 Å for Ge and 0.8 Å for Cu", "hse06_gap_eV": 0.48, "r2scan_rvv10_gap_without_spin_orbit_coupling_eV": 0.08, "spin_orbit_coupling_included": true, "bare_ionisation_energy_eV": 5.32, "bare_electron_affinity_eV": 4.84}, "film": {"formula": "CaHBr", "space_group": "P4/nmm", "lattice_lengths_A": [3.84, 3.84, 7.88], "face": "(001)", "cells_in_the_ending": 1, "outer_planes_before_relaxing": "Br, Ca at 1.3 Å, H₂ at 2.6 Å", "on_the_relaxed_bare_face": "each element's outermost atom lies at a depth of 0.0 Å for Br, 1.4 Å for Ca and 2.7 Å for H", "note": "The lattice lengths are the unstrained crystal's, and the bare levels the strained film's.", "hse06_gap_eV": 5.15, "r2scan_rvv10_gap_without_spin_orbit_coupling_eV": 4.43, "spin_orbit_coupling_included": true, "bare_ionisation_energy_eV": 7.41, "bare_electron_affinity_eV": 2.26}, "fit": "6 cells of CaHBr(001) on 2 of Cu₂GeSe₃(010), with [100] along [101], in 86.7 Å² and 204 atoms; the film is strained by +2.3% and −4.2% in the plane and +1.2% along its normal", "values": {"valence_offset_eV": -2.12, "conduction_offset_eV": 2.55, "work_of_separation_J_per_m2": 0.22, "shortest_distance_across_A": 3.63, "interface_dipole_eV": -0.03, "alignment": "straddling (type I), with the lower conduction edge in Cu₂GeSe₃ and the higher valence edge in Cu₂GeSe₃"}, "standard_errors": {}, "definitions": {"valence_offset_eV": "The film's valence edge less the substrate's.", "conduction_offset_eV": "The film's conduction edge less the substrate's.", "work_of_separation_J_per_m2": "The energy to part the interface into two relaxed slabs, with the film still strained.", "shortest_distance_across_A": "The shortest distance between an atom of the substrate and one of the film.", "interface_dipole_eV": "How far joining raises the film's levels against the substrate's, from where a common vacuum level puts them."}, "search": ["the learned potential PET-MAD, with D3's dispersion, relaxed 32 placings, and has a work of separation of 0.25 J/m² for this one", "Cu₂GeSe₃ ends, before relaxing and in one cell of its face, in CuGeSe₂, Cu₂Se₂ at 1.9 Å", "CaHBr ends, before relaxing and in one cell of its face, in Br, Ca at 1.3 Å, H₂ at 2.6 Å"], "other_endings": [], "bonding": "shortest distance across 3.63 Å (Br–Se, the film's atom first); contacts within 1.17 times their covalent radii and 0.7 Å of both atoms' shortest: none", "structure": {"cell_A": [[-4.526, 6.421, 0.0], [-8.983, -6.421, 0.0], [0.0, 0.0, 60.48]], "symbols": "Se Se Cu Ge Cu Se Se Cu Ge Cu Se Se Se Se Cu Ge Cu Se Se Cu Ge Cu Se Se Se Se Cu Ge Cu Se Se Cu Ge Cu Se Se Se Se Cu Ge Cu Se Se Cu Ge Cu Se Se Se Se Cu Ge Cu Se Se Cu Ge Cu Se Se Se Se Cu Ge Cu Se Se Cu Ge Cu Se Se Se Se Cu Ge Cu Se Se Cu Ge Cu Se Se Se Se Cu Ge Cu Se Se Cu Ge Cu Se Se Br Ca H H Ca Br Br Ca H H Ca Br Br Ca H H Ca Br Br Ca H H Ca Br Br Ca H H Ca Br Br Ca H H Ca Br Br Ca H H Ca Br Br Ca H H Ca Br Br Ca H H Ca Br Br Ca H H Ca Br Br Ca H H Ca Br Br Ca H H Ca Br Br Ca H H Ca Br Br Ca H H Ca Br Br Ca H H Ca Br Br Ca H H Ca Br Br Ca H H Ca Br Br Ca H H Ca Br", "substrate_atoms": 96, "positions_from_the_learned_potential_A": [[-4.69, 3.98, 7.26], [-2.41, 0.84, 7.17], [-0.51, -0.23, 8.06], [-2.7, 3.0, 7.93], [-3.35, 0.12, 9.26], [-10.21, -2.31, 9.37], [-5.67, 0.87, 9.41], [-7.95, -3.13, 9.34], [-9.09, -6.27, 11.31], [-2.28, 3.2, 11.33], [-4.57, 4.08, 11.33], [-2.38, 0.82, 11.35], [-10.27, -2.38, 13.33], [-5.66, 0.86, 13.34], [-3.39, 0.0, 13.34], [-8.0, -3.07, 13.36], [-0.09, 0.03, 15.25], [-4.59, 4.08, 15.28], [-2.32, 0.86, 15.29], [-2.35, 3.24, 15.32], [-3.51, 0.14, 17.21], [-7.88, -3.21, 17.22], [-10.15, -2.35, 17.23], [-5.77, 0.83, 17.23], [-4.66, 4.04, 19.23], [-2.28, 0.86, 19.23], [-0.01, 0.0, 19.24], [-2.39, 3.35, 19.25], [-3.46, 0.03, 21.14], [-10.19, -2.35, 21.17], [-5.7, 0.86, 21.18], [-7.96, -3.18, 21.21], [-0.13, 0.14, 23.1], [-2.28, 3.21, 23.12], [-4.55, 4.07, 23.12], [-2.4, 0.83, 23.12], [-10.26, -2.42, 25.13], [-5.66, 0.87, 25.11], [-3.37, 0.01, 25.16], [-7.98, -3.07, 25.14], [-0.08, 0.07, 27.15], [-4.56, 4.07, 27.09], [-2.34, 0.89, 27.14], [-11.23, -3.08, 27.24], [-3.82, -0.25, 28.54], [-8.28, -3.46, 28.4], [-10.16, -2.36, 29.29], [-5.83, 0.71, 29.19], [-6.92, -2.44, 7.26], [-9.17, 0.84, 7.17], [-7.26, -0.23, 8.06], [-4.93, -3.42, 7.93], [-10.11, 0.12, 9.26], [-3.46, -2.31, 9.37], [-7.9, -5.55, 9.41], [-5.72, 3.29, 9.34], [-6.86, 0.15, 11.31], [-4.51, -3.22, 11.33], [-6.8, -2.35, 11.33], [-9.14, 0.82, 11.35], [-3.51, -2.38, 13.33], [-7.89, -5.56, 13.34], [-10.15, 0.0, 13.34], [-5.77, 3.35, 13.36], [-6.84, 0.03, 15.25], [-6.81, -2.35, 15.28], [-9.08, 0.86, 15.29], [-4.58, -3.18, 15.32], [-10.26, 0.14, 17.21], [-5.65, 3.21, 17.22], [-3.4, -2.35, 17.23], [-8.0, -5.6, 17.23], [-6.89, -2.38, 19.23], [-9.04, 0.86, 19.23], [-6.77, 0.0, 19.24], [-4.62, -3.07, 19.25], [-10.22, 0.03, 21.14], [-3.44, -2.35, 21.17], [-7.93, -5.56, 21.18], [-5.73, 3.24, 21.21], [-6.88, 0.14, 23.1], [-4.51, -3.21, 23.12], [-6.78, -2.35, 23.12], [-9.15, 0.83, 23.12], [-3.47, -2.38, 25.1], [-7.92, -5.57, 25.14], [-10.18, -0.04, 25.1], [-5.73, 3.37, 25.16], [-6.81, 0.08, 27.09], [-6.76, -2.34, 27.01], [-9.06, 0.89, 27.02], [-4.46, -3.11, 27.15], [-10.48, -0.21, 28.49], [-6.15, 2.91, 28.4], [-3.55, -2.45, 29.26], [-7.94, -5.64, 29.19], [-9.43, -1.85, 53.31], [-6.8, -2.39, 51.94], [-8.3, -3.46, 50.64], [-7.93, -0.79, 50.65], [-9.43, -1.85, 49.34], [-6.8, -2.39, 48.02], [-9.43, -1.86, 45.33], [-6.8, -2.39, 43.99], [-8.3, -3.46, 42.68], [-7.93, -0.79, 42.7], [-9.43, -1.86, 41.38], [-6.8, -2.39, 40.05], [-9.43, -1.86, 37.35], [-6.8, -2.39, 36.0], [-8.29, -3.45, 34.69], [-7.94, -0.78, 34.7], [-9.43, -1.86, 33.37], [-6.81, -2.39, 32.01], [-6.43, 0.29, 53.31], [-3.8, -0.25, 51.94], [-5.3, -1.32, 50.64], [-4.94, 1.35, 50.65], [-6.44, 0.29, 49.34], [-3.8, -0.25, 48.02], [-6.43, 0.28, 45.33], [-3.8, -0.25, 43.99], [-5.3, -1.32, 42.68], [-4.93, 1.35, 42.7], [-6.43, 0.28, 41.38], [-3.8, -0.25, 40.05], [-6.43, 0.28, 37.35], [-3.82, -0.26, 36.03], [-5.31, -1.33, 34.69], [-4.96, 1.34, 34.76], [-6.44, 0.29, 33.37], [-3.76, -0.21, 32.18], [-3.44, 2.43, 53.31], [-9.79, -4.53, 51.94], [-2.31, 0.82, 50.64], [-10.93, -2.93, 50.65], [-3.44, 2.43, 49.34], [-9.79, -4.53, 48.02], [-3.44, 2.42, 45.33], [-9.79, -4.53, 43.99], [-2.31, 0.82, 42.68], [-10.92, -2.93, 42.7], [-3.44, 2.42, 41.38], [-9.79, -4.53, 40.05], [-3.44, 2.42, 37.35], [-9.78, -4.52, 36.04], [-2.3, 0.83, 34.77], [-10.9, -2.91, 34.76], [-3.44, 2.44, 33.52], [-9.83, -4.56, 32.13], [-7.16, -5.06, 53.31], [-9.06, 0.82, 51.94], [-10.56, -0.25, 50.64], [-5.67, -4.0, 50.65], [-7.17, -5.06, 49.34], [-9.06, 0.82, 48.02], [-7.16, -5.07, 45.33], [-9.06, 0.82, 43.99], [-10.56, -0.25, 42.68], [-5.66, -4.0, 42.7], [-7.16, -5.07, 41.38], [-9.06, 0.82, 40.05], [-7.16, -5.07, 37.35], [-9.06, 0.82, 36.0], [-10.55, -0.24, 34.69], [-5.67, -3.99, 34.7], [-7.17, -5.06, 33.38], [-9.07, 0.83, 31.99], [-4.17, -2.92, 53.31], [-6.07, 2.96, 51.94], [-7.56, 1.89, 50.64], [-2.68, -1.86, 50.65], [-4.17, -2.92, 49.34], [-6.06, 2.96, 48.02], [-4.17, -2.93, 45.33], [-6.07, 2.96, 43.99], [-7.56, 1.89, 42.68], [-2.67, -1.86, 42.7], [-4.17, -2.93, 41.38], [-6.06, 2.96, 40.05], [-4.17, -2.93, 37.35], [-6.08, 2.95, 36.03], [-7.58, 1.88, 34.69], [-2.7, -1.87, 34.76], [-4.17, -2.92, 33.36], [-6.03, 2.99, 32.15], [-1.17, -0.78, 53.31], [-12.05, -1.32, 51.94], [-4.57, 4.03, 50.64], [-8.66, -6.14, 50.65], [-1.18, -0.78, 49.34], [-12.05, -1.32, 48.02], [-1.17, -0.79, 45.33], [-12.05, -1.32, 43.99], [-4.57, 4.03, 42.68], [-8.66, -6.14, 42.7], [-1.17, -0.79, 41.38], [-12.05, -1.32, 40.05], [-1.17, -0.79, 37.35], [-12.04, -1.31, 36.03], [-4.57, 4.03, 34.78], [-8.64, -6.11, 34.76], [-1.18, -0.78, 33.52], [-12.11, -1.34, 32.19]], "relaxed_positions_A": [[-4.69, 3.98, 7.26], [-2.41, 0.84, 7.17], [-0.51, -0.23, 8.06], [-2.7, 3.0, 7.93], [-3.35, 0.12, 9.26], [-10.21, -2.31, 9.37], [-5.67, 0.87, 9.41], [-7.95, -3.13, 9.34], [-9.09, -6.27, 11.31], [-2.28, 3.2, 11.33], [-4.57, 4.08, 11.33], [-2.38, 0.82, 11.35], [-10.27, -2.38, 13.33], [-5.66, 0.86, 13.34], [-3.39, 0.0, 13.34], [-8.0, -3.07, 13.36], [-0.09, 0.03, 15.25], [-4.59, 4.08, 15.28], [-2.32, 0.86, 15.29], [-2.35, 3.24, 15.32], [-3.51, 0.14, 17.21], [-7.88, -3.21, 17.22], [-10.15, -2.35, 17.23], [-5.77, 0.83, 17.23], [-4.66, 4.04, 19.23], [-2.28, 0.86, 19.23], [-0.01, 0.0, 19.24], [-2.39, 3.35, 19.25], [-3.46, 0.03, 21.14], [-10.19, -2.35, 21.17], [-5.7, 0.86, 21.18], [-7.96, -3.18, 21.21], [-0.13, 0.14, 23.1], [-2.28, 3.21, 23.12], [-4.55, 4.07, 23.12], [-2.4, 0.83, 23.12], [-10.27, -2.41, 25.13], [-5.66, 0.87, 25.12], [-3.38, 0.01, 25.15], [-7.99, -3.07, 25.13], [-0.09, 0.04, 27.14], [-4.56, 4.06, 27.08], [-2.34, 0.89, 27.12], [-11.26, -3.11, 27.21], [-3.83, -0.26, 28.52], [-8.27, -3.44, 28.44], [-10.2, -2.39, 29.23], [-5.84, 0.73, 29.16], [-6.92, -2.44, 7.26], [-9.17, 0.84, 7.17], [-7.26, -0.23, 8.06], [-4.93, -3.42, 7.93], [-10.11, 0.12, 9.26], [-3.46, -2.31, 9.37], [-7.9, -5.55, 9.41], [-5.72, 3.29, 9.34], [-6.86, 0.15, 11.31], [-4.51, -3.22, 11.33], [-6.8, -2.35, 11.33], [-9.14, 0.82, 11.35], [-3.51, -2.38, 13.33], [-7.89, -5.56, 13.34], [-10.15, 0.0, 13.34], [-5.77, 3.35, 13.36], [-6.84, 0.03, 15.25], [-6.81, -2.35, 15.28], [-9.08, 0.86, 15.29], [-4.58, -3.18, 15.32], [-10.26, 0.14, 17.21], [-5.65, 3.21, 17.22], [-3.4, -2.35, 17.23], [-8.0, -5.6, 17.23], [-6.89, -2.38, 19.23], [-9.04, 0.86, 19.23], [-6.77, 0.0, 19.24], [-4.62, -3.07, 19.25], [-10.22, 0.03, 21.14], [-3.44, -2.35, 21.17], [-7.93, -5.56, 21.18], [-5.73, 3.24, 21.21], [-6.88, 0.14, 23.1], [-4.51, -3.21, 23.12], [-6.78, -2.35, 23.12], [-9.15, 0.83, 23.12], [-3.49, -2.38, 25.1], [-7.92, -5.57, 25.14], [-10.18, -0.03, 25.11], [-5.74, 3.37, 25.15], [-6.82, 0.05, 27.08], [-6.77, -2.35, 27.01], [-9.06, 0.9, 27.02], [-4.5, -3.12, 27.15], [-10.5, -0.2, 28.49], [-6.12, 2.94, 28.44], [-3.55, -2.46, 29.22], [-7.97, -5.64, 29.15], [-9.43, -1.85, 53.33], [-6.8, -2.38, 51.96], [-8.3, -3.45, 50.65], [-7.94, -0.78, 50.67], [-9.44, -1.85, 49.35], [-6.8, -2.38, 48.03], [-9.43, -1.85, 45.34], [-6.8, -2.39, 44.01], [-8.3, -3.46, 42.69], [-7.93, -0.78, 42.71], [-9.43, -1.85, 41.39], [-6.8, -2.38, 40.06], [-9.43, -1.85, 37.37], [-6.8, -2.39, 36.03], [-8.29, -3.45, 34.72], [-7.94, -0.78, 34.72], [-9.43, -1.85, 33.42], [-6.81, -2.39, 32.02], [-6.44, 0.29, 53.33], [-3.81, -0.24, 51.96], [-5.31, -1.31, 50.65], [-4.94, 1.36, 50.67], [-6.44, 0.29, 49.35], [-3.81, -0.24, 48.03], [-6.44, 0.29, 45.34], [-3.81, -0.25, 44.01], [-5.31, -1.31, 42.69], [-4.94, 1.36, 42.71], [-6.44, 0.29, 41.39], [-3.81, -0.24, 40.06], [-6.44, 0.29, 37.37], [-3.82, -0.25, 36.05], [-5.32, -1.32, 34.71], [-4.96, 1.35, 34.76], [-6.44, 0.29, 33.42], [-3.78, -0.21, 32.17], [-3.44, 2.43, 53.33], [-9.8, -4.52, 51.96], [-2.31, 0.83, 50.65], [-10.93, -2.92, 50.67], [-3.45, 2.43, 49.35], [-9.8, -4.52, 48.03], [-3.44, 2.43, 45.34], [-9.8, -4.53, 44.01], [-2.31, 0.83, 42.69], [-10.93, -2.92, 42.71], [-3.44, 2.43, 41.39], [-9.8, -4.52, 40.06], [-3.44, 2.43, 37.37], [-9.79, -4.52, 36.06], [-2.31, 0.83, 34.77], [-10.91, -2.91, 34.77], [-3.44, 2.44, 33.52], [-9.83, -4.55, 32.13], [-7.17, -5.06, 53.33], [-9.07, 0.83, 51.96], [-10.56, -0.24, 50.65], [-5.68, -3.99, 50.67], [-7.17, -5.06, 49.35], [-9.06, 0.83, 48.03], [-7.17, -5.06, 45.34], [-9.07, 0.82, 44.01], [-10.56, -0.24, 42.69], [-5.67, -3.99, 42.71], [-7.17, -5.06, 41.39], [-9.06, 0.83, 40.06], [-7.17, -5.06, 37.37], [-9.07, 0.82, 36.04], [-10.55, -0.23, 34.72], [-5.67, -3.99, 34.72], [-7.17, -5.06, 33.43], [-9.07, 0.82, 31.99], [-4.17, -2.92, 53.33], [-6.07, 2.97, 51.96], [-7.57, 1.9, 50.65], [-2.68, -1.85, 50.67], [-4.18, -2.92, 49.35], [-6.07, 2.97, 48.03], [-4.17, -2.92, 45.34], [-6.07, 2.97, 44.01], [-7.57, 1.9, 42.69], [-2.67, -1.85, 42.71], [-4.17, -2.92, 41.39], [-6.07, 2.97, 40.06], [-4.17, -2.92, 37.37], [-6.08, 2.96, 36.05], [-7.58, 1.89, 34.71], [-2.7, -1.87, 34.76], [-4.18, -2.92, 33.41], [-6.04, 2.98, 32.15], [-1.18, -0.78, 53.33], [-12.06, -1.31, 51.96], [-4.57, 4.04, 50.65], [-8.67, -6.13, 50.67], [-1.18, -0.78, 49.35], [-12.06, -1.31, 48.03], [-1.18, -0.78, 45.34], [-12.06, -1.32, 44.01], [-4.58, 4.04, 42.69], [-8.66, -6.13, 42.71], [-1.18, -0.78, 41.39], [-12.06, -1.31, 40.06], [-1.18, -0.78, 37.37], [-12.05, -1.31, 36.05], [-4.58, 4.03, 34.78], [-8.65, -6.11, 34.77], [-1.18, -0.78, 33.52], [-12.09, -1.33, 32.19]], "largest_force_eV_per_A": 0.038}, "run_times": ["structure search with the learned potential PET-MAD and D3 (204 atoms): 314 s on 16 vCPUs (AMD EPYC).", "r²SCAN+rVV10 potentials and edges of a bulk crystal in our DFT code, 2 runs (6 to 12 atoms): 5 to 21 s each on 16 vCPUs (AMD EPYC).", "HSE06 band edges of a bulk crystal in our DFT code, 2 runs (6 to 12 atoms): 5 to 28 s each on 16 vCPUs (AMD EPYC).", "r²SCAN+rVV10 relaxation of a slab in our DFT code, 3 runs (96 to 204 atoms): 54 to 445 s each on 16 vCPUs (Intel Xeon).", "r²SCAN+rVV10 single point of a slab in our DFT code, 3 runs (96 to 204 atoms): 41 to 543 s each on 16 vCPUs (AMD EPYC, Intel Xeon)."]}